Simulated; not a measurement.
{"material": "F-43m CdS(110) on F-43m GaSb(110)", "family": "junctions of semiconductors and insulators", "design": {"substrate": "GaSb", "film": "CdS F-43m", "fit": 1}, "method": "One abrupt interface between two stoichiometric slabs in vacuum, at 0 K, with the film strained to the substrate. Each crystal was relaxed beforehand in r²SCAN+rVV10 in VASP. The learned potential PET-MAD ranked its faces and endings, and with D3 chose the arrangement, and but for a ferromagnet set the film's thinning and inner displacements and each slab's far face, which DFT holds as they are. r²SCAN+rVV10 in our DFT code (PAW, 480 eV, dipole correction) relaxed up to 6 Å on each side of the interface, and the same atoms of each slab alone, for up to three pairs of endings. The values are those of the pair with the highest work of separation less what its two cuts cost in the potential. Band edges are those of the unstrained bulk crystals in HSE06, plus any spin–orbit shift from r²SCAN in VASP, lined up by the atoms' potentials in each slab's middle, and followed to the interface along any field there.", "check_against_measurements": {"summary": "The valence offsets were compared with published measurements on 103 pairs, whatever face was measured, and the conduction offsets on 40, many of them derived from measured gaps. They were 0.91 and 0.93 eV off (root mean square). Half of the valence offsets were within 0.38 eV, but 19 missed by over 1 eV, and the worst by 3.9 eV. Sorted afterwards, those with a face that is said to be made neutral by a partly filled plane, or with a warning of a field, did no better than predicting no change, and those with a gap of over 6 eV were about 1.2 eV off. The work and the dipole are unchecked. About a fifth of the library was added after this comparison: most of its magnets, ordered alloys and semimetals, every crystal of over 24 atoms, and those with Pr, Nd or a noble gas.", "properties": {"valence offset": {"bar": "missed, with a mean error in a change of 0.92 eV, against a bar of 0.35 and 1.76 for predicting no change", "least_change_taken_as_resolved": "0.95 eV"}, "conduction offset": {"bar": "missed, with a mean error in a change of 0.70 eV, against a bar of 0.35 and 1.42 for predicting no change", "least_change_taken_as_resolved": "0.95 eV"}}}, "known_limit": "Our DFT code often warns that a k-mesh, which is shifted off Γ, lacks the crystal's symmetry. For 107 bulk crystals with that warning, the HSE06 gaps were within 0.1 eV of VASP's. Its effect on the slabs is untested.", "warnings": ["Nothing tests whether the two crystals would react, or whether this interface could be grown. Other faces, endings or oxygen contents can give very different values."], "substrate": {"formula": "GaSb", "space_group": "F-43m", "lattice_lengths_A": [6.11, 6.11, 6.11], "face": "(110)", "cells_in_the_ending": 1, "outer_planes_before_relaxing": "GaSb, GaSb at 2.2 Å", "hse06_gap_eV": 0.61, "spin_orbit_coupling_included": true, "bare_ionisation_energy_eV": 4.57, "bare_electron_affinity_eV": 3.95}, "film": {"formula": "CdS", "space_group": "F-43m", "lattice_lengths_A": [5.862, 5.862, 5.862], "face": "(110)", "cells_in_the_ending": 1, "outer_planes_before_relaxing": "CdS, CdS at 2.1 Å", "hse06_gap_eV": 2.11, "spin_orbit_coupling_included": true, "bare_ionisation_energy_eV": 6.69, "bare_electron_affinity_eV": 4.58}, "fit": "1 cell of CdS(110) on 1 of GaSb(110), with [1-10] along [1-10], in 26.4 Å² and 44 atoms; the film is strained by +4.2% and +4.2% in the plane and −4.1% along its normal", "values": {"valence_offset_eV": -1.93, "conduction_offset_eV": -0.43, "work_of_separation_J_per_m2": 1.19, "shortest_distance_across_A": 2.36, "interface_dipole_eV": 0.2, "alignment": "staggered (type II), with the lower conduction edge in CdS and the higher valence edge in GaSb"}, "standard_errors": {}, "definitions": {"valence_offset_eV": "The film's valence edge less the substrate's.", "conduction_offset_eV": "The film's conduction edge less the substrate's.", "work_of_separation_J_per_m2": "The energy to part the interface into two relaxed slabs, with the film still strained.", "shortest_distance_across_A": "The shortest distance between an atom of the substrate and one of the film.", "interface_dipole_eV": "How far joining raises the film's levels against the substrate's, from where a common vacuum level puts them."}, "search": ["the learned potential PET-MAD, with D3's dispersion, relaxed 32 placings, and has a work of separation of 1.16 J/m² for this one", "GaSb ends, before relaxing and in one cell of its face, in GaSb, GaSb at 2.2 Å", "CdS ends, before relaxing and in one cell of its face, in CdS, CdS at 2.1 Å"], "other_endings": [], "bonding": "shortest distance across 2.36 Å (S–Ga, the film's atom first); contacts within 1.17 times their covalent radii and 0.7 Å of both atoms' shortest: S–Ga 3.8 per nm² at 2.36 Å, Cd–Sb 3.8 per nm² at 2.77 Å", "structure": {"cell_A": [[4.32, 0.0, 0.0], [0.0, 6.11, 0.0], [0.0, 0.0, 57.6]], "symbols": "Ga Sb Ga Sb Ga Sb Ga Sb Ga Sb Ga Sb Ga Sb Ga Sb Ga Sb Ga Sb Ga Sb Cd S Cd S Cd S Cd S Cd S Cd S Cd S Cd S Cd S Cd S Cd S", "substrate_atoms": 22, "positions_from_the_learned_potential_A": [[4.31, 0.46, 7.66], [2.15, 1.74, 6.88], [2.16, 3.03, 9.22], [0.0, 4.57, 9.35], [0.0, 0.01, 11.49], [2.16, 1.55, 11.46], [2.16, 3.05, 13.64], [0.0, 4.58, 13.64], [0.0, 0.0, 15.8], [2.16, 1.53, 15.8], [2.16, 3.05, 17.96], [0.0, 4.58, 17.96], [0.0, 0.0, 20.12], [2.16, 1.53, 20.12], [2.16, 3.05, 22.28], [0.0, 4.58, 22.28], [0.0, 6.1, 24.46], [2.16, 1.52, 24.41], [2.16, 3.04, 26.57], [4.32, 4.57, 26.62], [4.32, 0.06, 28.76], [2.16, 1.58, 28.74], [2.18, 3.99, 50.13], [0.02, 5.07, 50.72], [0.02, 0.53, 48.75], [2.18, 1.95, 48.64], [2.18, 3.57, 46.62], [0.02, 5.0, 46.7], [0.02, 0.48, 44.69], [2.18, 1.91, 44.69], [2.18, 3.54, 42.71], [0.02, 4.97, 42.7], [0.02, 0.48, 40.72], [2.18, 1.91, 40.72], [2.18, 3.54, 38.73], [0.02, 4.97, 38.73], [0.02, 0.48, 36.74], [2.18, 1.91, 36.74], [2.17, 3.56, 34.81], [0.01, 4.98, 34.73], [0.01, 0.52, 32.79], [2.17, 1.92, 32.82], [2.17, 3.46, 30.78], [0.01, 4.95, 30.78]], "relaxed_positions_A": [[4.31, 0.46, 7.66], [2.15, 1.74, 6.88], [2.16, 3.03, 9.22], [0.0, 4.57, 9.35], [0.0, 0.01, 11.49], [2.16, 1.55, 11.46], [2.16, 3.05, 13.64], [0.0, 4.58, 13.64], [0.0, 0.0, 15.8], [2.16, 1.53, 15.8], [2.16, 3.05, 17.96], [0.0, 4.58, 17.96], [0.0, 0.0, 20.12], [2.16, 1.53, 20.12], [2.16, 3.05, 22.28], [0.0, 4.58, 22.28], [0.0, 6.1, 24.46], [2.16, 1.51, 24.41], [2.16, 3.03, 26.56], [4.32, 4.56, 26.63], [4.32, 0.05, 28.76], [2.16, 1.57, 28.74], [2.18, 3.99, 50.14], [0.02, 5.07, 50.72], [0.02, 0.54, 48.76], [2.18, 1.96, 48.65], [2.18, 3.58, 46.63], [0.02, 5.01, 46.7], [0.01, 0.49, 44.7], [2.17, 1.92, 44.7], [2.17, 3.54, 42.71], [0.01, 4.98, 42.71], [0.01, 0.49, 40.73], [2.17, 1.92, 40.72], [2.17, 3.54, 38.74], [0.01, 4.98, 38.74], [0.01, 0.49, 36.75], [2.17, 1.92, 36.75], [2.17, 3.57, 34.79], [0.01, 4.99, 34.75], [0.01, 0.52, 32.76], [2.17, 1.93, 32.84], [2.16, 3.47, 30.76], [0.0, 4.95, 30.79]], "largest_force_eV_per_A": 0.044}, "run_times": ["structure search with the learned potential PET-MAD and D3 (44 atoms): 119 s on 16 vCPUs (Intel Xeon).", "r²SCAN+rVV10 potentials and edges of a bulk crystal in our DFT code, 2 runs (2 atoms): 4 to 13 s each on 16 vCPUs (AMD EPYC, Intel Xeon).", "HSE06 band edges of a bulk crystal in our DFT code, 2 runs (2 atoms): 7 to 8 s each on 16 vCPUs (AMD EPYC, Intel Xeon).", "r²SCAN+rVV10 relaxation of a slab in our DFT code, 3 runs (22 to 44 atoms): 16 to 74 s each on 16 vCPUs (AMD EPYC).", "r²SCAN+rVV10 single point of a slab in our DFT code, 3 runs (22 to 44 atoms): 20 to 59 s each on 16 vCPUs (AMD EPYC)."]}